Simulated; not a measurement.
{"formula": "La4Co3MnO12", "space_group": "P-1", "property": "magnetic ground state among collinear orders", "method": {"name": "r²SCAN", "program": "dft", "known_error": "On oxides and halides that come out as metals without a U in our tests, it told rightly whether a magnet has a net moment or is an antiferromagnet in 25 of 44, and gave moments to 32 of 38 that have no magnetic order. Its competing phases and elements may have used any of our builds. Put on one zero, their energies agreed within 0.13 meV per atom in nine of ten, but about one magnetic run in fifty ended in another state."}, "notes": ["The moments are spins alone, and a site's is that within a sphere whose radius is about 0.4 of its atom's shortest bond.", "A label such as Co1 counts that element's sites, in the structure's order.", "Without a U, r²SCAN can turn an insulating oxide or halide with moments into a metal.", "r²SCAN can give a metal moments that are too large, or that the real one lacks, and can choose the wrong order."], "caution": "Some of these results are doubtful; see the notes after them.", "values": {"magnetic_order": "ferromagnetic", "kind_of_order_is_decided_in_this_method": true, "net_moment_μB_per_formula_unit": 10.0, "magnetisation_T": 0.51, "site_moments_μB": {"Co1": 0.33, "Co2": 2.61, "Co3": 2.68, "Mn": 2.62, "O1": 0.08, "O2": 0.12, "O3": 0.09, "O4": 0.07, "O5": 0.07, "O6": 0.08}, "spin_polarisation_at_fermi_level_percent": -100, "whole_band_gap_of_the_insulating_spin_eV": 1.54, "list_of_orders": [{"order": "parallel spins", "energy_meV_per_magnetic_atom": 0}, {"order": "spins opposed in none of the Co1–Co3 pairs at 3.84 Å, none of the Co2–Mn pairs at 3.84 Å, half of the Co1–Co2 pairs at 3.86 Å, none of the Co2–Mn pairs at 3.88 Å and none of the Co2–Co2 pairs at 5.44 Å", "energy_meV_per_magnetic_atom": 20}, {"order": "spins opposed in half of the Co2–Mn pairs at 3.84 Å, half at 3.88 Å and all of the Co2–Co2 pairs at 5.44 Å (2.6 μB on only 2/3 of the Co)", "energy_meV_per_magnetic_atom": 37}, {"order": "spins opposed in all of the Co1–Co3 pairs at 3.84 Å, all of the Co2–Mn pairs at 3.84 Å, all of the Co1–Co2 pairs at 3.86 Å, all of the Co2–Mn pairs at 3.88 Å and none of the Co2–Co2 pairs at 5.44 Å (2.7 μB on Co)", "energy_meV_per_magnetic_atom": 258}]}, "structure": {"cell": {"a": 5.489, "b": 5.438, "c": 7.729, "alpha": 89.89, "beta": 89.73, "gamma": 90.61}, "sites": [["La", "2i", 0.0051, 0.5203, 0.7533], ["La", "2i", 0.4977, 0.0175, 0.7527], ["Co", "1a", 0, 0, 0], ["Co", "1b", 0, 0, 0.5], ["Co", "1e", 0.5, 0.5, 0], ["Mn", "1h", 0.5, 0.5, 0.5], ["O", "2i", 0.0649, 0.0017, 0.2456], ["O", "2i", 0.2285, 0.2679, 0.9683], ["O", "2i", 0.2339, 0.2792, 0.5344], ["O", "2i", 0.2627, 0.7738, 0.9637], ["O", "2i", 0.2827, 0.7656, 0.5361], ["O", "2i", 0.4355, 0.5079, 0.2586]], "relaxed_in": "r²SCAN", "starting_structure": "a guess, made by putting other elements into another crystal's structure, and relaxing or resizing it with learned potentials"}, "ground_state": {"method": "r²SCAN", "program": "dft", "energy_above_hull_meV_per_atom": 6}, "notes_on_the_results": {"notes": ["By their coarse meshes of k-points, the list's energies can be several meV off.", "The polarisation is averaged over about 0.1 eV, and is negative since it favours the minority spin.", "The pairs that O bridges at over 140° are Co–O–Co at 3.84 to 3.88 Å (159 to 163°); and Co–O–Mn at 3.84 to 3.88 Å (159 to 161°).", "This is the lowest state found from 43 collinear starts. The list's distances and energies, per magnetic atom, are from rougher runs with fewer k-points, on the structure relaxed from parallel spins. With the two compared states relaxed and with the full k-points, the best other state lies 19.1 meV per magnetic atom higher. The list leaves out further states, from +39 up. The atoms that count as magnetic here are 2/3 of the Co and all of the Mn.", "The ground state's Fermi level lies about 0.2 eV below a gap of about 0.4 eV, with 1 hole between them for every 20 atoms. It is a half-metal, with its gap in the majority spin."]}}